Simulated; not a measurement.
{"title": "Fe dissolved in ordered TiTaN₂", "series": ["Fe in conducting nitrides, between the sites", "Fe in conducting nitrides, on a metal's site", "Fe in conducting nitrides, on a non-metal's site", "Guests in ordered TiTaN₂, between the sites", "Guests in ordered TiTaN₂, on the N site", "Guests in ordered TiTaN₂, on the Ta site", "Guests in ordered TiTaN₂, on the Ti site"], "method": "Plane-wave PAW DFT in our DFT code, in a neutral periodic cell of the ideal crystal, of fixed size, at 0 K, with no zero-point energy or spin–orbit coupling. The learned potential PET-OMat-S 1.0 proposed starting structures, and gives none of the values. r²SCAN relaxed them with quicker settings: a 2×2×2 k-mesh, a smearing of 0.2 eV, coarser grids, larger cores for a host's late metals, and plane waves that fade out around 390 eV. r²SCAN's energies are single points at those structures, on a 6×6×6 mesh (interpolated from a coarser one) with that cutoff at 510 eV and a search for lower electronic and magnetic states, and are extrapolated from a smearing of 0.1 eV to none. PBEsol, RPBE and optB86b-vdW gave single points on the coarse mesh, with spin only where r²SCAN has moments and with those structures stretched to each one's own lattice, and take r²SCAN's correction for the mesh. Tantalum has 13 valence electrons.", "definitions": "A solution energy is that of putting one guest atom in the crystal, and is positive where that costs energy. The guest comes from body-centred cubic Fe, whose atoms' moments, in μB, are 2.6 in r²SCAN, 2.1 in PBEsol, 2.2 in RPBE and 2.1 in optB86b-vdW. A removed host atom joins its own pure element (hexagonal close-packed Ti; body-centred cubic Ta; N₂ gas), so energies for different sites aren't for one equilibrium. A relaxation volume is by how much the defect would swell the crystal at a fixed shape (which the bulk modulus also assumes), from the cell's pressure. The strain energy is roughly what that swelling would take off the solution energy, and hasn't been taken off.", "known_errors": "These solution energies haven't been checked against measurements. In tests, a final mesh 1.6 times as dense moved 9 solution energies by 0.03 eV on average (0.9% of their size, and 0.06 eV at most). Cells of twice the size moved 15 solution energies by 0.05 eV on average (1.4% of their size, and 0.19 eV at most). VASP in our DFT code's place moved 9 solution energies by 0.01 eV on average (0.3% of their size, and 0.03 eV at most).", "host": {"name": "ordered TiTaN₂", "structure": "rock salt with its two metals in the γ-LiFeO₂ order, as a model of the random alloy", "space_group": "I4_1/amd (141)", "r²SCAN lattice constants, Å": [4.319, 4.319, 8.647], "r²SCAN bulk modulus, GPa": 322, "supercell": "128 sites, at least 12.22 Å from their images", "formation energy, eV per atom": {"r²SCAN": -1.5, "PBEsol": -1.53, "RPBE": -1.12, "optB86b-vdW": -1.53}, "r²SCAN mean Bader charges, e": {"Ti": 1.74, "Ta": 2.06, "N": -1.9}}, "sites": {"on the Ti site": {"solution energy, eV": {"against pure Ti": {"r²SCAN": 3.12, "PBEsol": 3.81, "RPBE": 3.19, "optB86b-vdW": 3.6}}, "agreement": "r²SCAN, PBEsol, RPBE and optB86b-vdW put it from 3.12 to 3.81 eV, a spread of 22% of r²SCAN's value.", "in r²SCAN": {"guest's nearest atoms' distances, Å": {"N": [2.07, 2.1, 2.13, 2.25, 2.3, 2.41]}, "guest's Bader charge, e": 0.97, "guest's Bader volume, Å³": 9.0, "guest's moment, μB": 2.88, "relaxation volume, Å³": 1.3, "those distances in the perfect crystal, Å": {"N": [2.14, 2.14, 2.16, 2.16, 2.16, 2.16]}, "guest's distance from the site, Å": 0.32, "largest move of a host atom, Å": 0.15, "strain energy of the fixed cell, eV": 0.0, "atoms around the guest (x y z from it, Å)": "N 0.16 0.29 -2.04; N 0.16 -2.07 0.26; N -2.10 0.28 0.19; N 0.15 0.23 2.23; N 2.28 0.21 0.19; N 0.15 2.39 0.19; Ta 0.12 -1.89 -1.93; Ta -1.96 -1.88 0.16; Ti -1.97 0.16 -1.92; Ta 2.29 -1.90 0.18; Ti 0.14 -1.84 2.38; Ti 2.30 0.25 -1.95; Ta -1.96 0.20 2.36; Ta -1.98 2.43 0.22; Ta 0.15 2.45 -2.01; Ta 2.29 2.33 0.16; Ta 2.25 0.24 2.38; Ti 0.11 2.30 2.37; N -2.04 -1.96 -2.03"}}, "on the Ta site": {"solution energy, eV": {"against pure Ta": {"r²SCAN": 1.36, "PBEsol": 2.38, "RPBE": 1.68, "optB86b-vdW": 2.08}}, "agreement": "r²SCAN, PBEsol, RPBE and optB86b-vdW put it from 1.36 to 2.38 eV, a spread of 75% of r²SCAN's value.", "in r²SCAN": {"guest's nearest atoms' distances, Å": {"N": [2.17, 2.17, 2.18, 2.19, 2.23, 2.23]}, "guest's Bader charge, e": 1.08, "guest's Bader volume, Å³": 8.9, "guest's moment, μB": 3.08, "relaxation volume, Å³": -0.4, "those distances in the perfect crystal, Å": {"N": [2.16, 2.16, 2.16, 2.16, 2.19, 2.19]}, "guest's distance from the site, Å": 0.06, "largest move of a host atom, Å": 0.12, "strain energy of the fixed cell, eV": 0.0, "atoms around the guest (x y z from it, Å)": "N -2.16 0.08 -0.01; N 0.01 -2.17 -0.05; N 0.01 0.05 2.18; N 2.19 0.04 -0.01; N 0.02 0.08 -2.23; N 0.03 2.23 -0.03; Ta 0.03 -2.04 2.08; Ti -2.12 -2.02 -0.02; Ti 0.03 -2.03 -2.11; Ti 2.13 -2.05 -0.03; Ti -2.12 0.05 2.06; Ti 2.15 0.08 2.07; Ta -2.09 0.01 -2.14; Ta 0.02 2.14 2.10; Ti -2.09 2.17 -0.05; Ta 2.13 0.04 -2.14; Ti 2.15 2.13 -0.04; Ti 0.01 2.19 -2.10"}}, "on the N site": {"solution energy, eV": {"against pure N": {"r²SCAN": 5.63, "PBEsol": 5.46, "RPBE": 4.63, "optB86b-vdW": 5.3}}, "agreement": "r²SCAN, PBEsol, RPBE and optB86b-vdW put it from 4.63 to 5.63 eV, a spread of 18% of r²SCAN's value.", "in r²SCAN": {"guest's nearest atoms' distances, Å": {"Ti": [2.16, 2.19, 2.2], "Ta": [2.25, 2.25, 2.29]}, "guest's Bader charge, e": -1.61, "guest's Bader volume, Å³": 14.1, "guest's moment, μB": 0.0, "relaxation volume, Å³": 9.9, "those distances in the perfect crystal, Å": {"Ti": [2.14, 2.16, 2.16], "Ta": [2.16, 2.16, 2.19]}, "guest's distance from the site, Å": 0.05, "largest move of a host atom, Å": 0.1, "strain energy of the fixed cell, eV": 0.08, "atoms around the guest (x y z from it, Å)": "Ti 0.00 0.00 2.16; Ti 0.00 2.19 -0.10; Ti 0.00 -2.20 -0.10; Ta -2.24 -0.01 -0.08; Ta 2.25 0.00 -0.08; Ta 0.00 -0.01 -2.29; N 0.00 2.21 2.11; N 0.00 -2.21 2.12; N 2.21 0.00 2.16; N -2.21 0.00 2.16; N 2.20 2.22 -0.10; N -2.20 2.21 -0.10; N -2.20 -2.22 -0.11; N 2.20 -2.22 -0.11; N 0.00 2.21 -2.26; N 0.00 -2.22 -2.26; N -2.19 0.00 -2.30; N 2.19 0.00 -2.30"}}, "added, as an interstitial": {"solution energy, eV": {"r²SCAN": 5.88, "PBEsol": 5.7, "RPBE": 5.47, "optB86b-vdW": 5.55}, "agreement": "r²SCAN, PBEsol, RPBE and optB86b-vdW put it from 5.47 to 5.88 eV, a spread of 7% of r²SCAN's value.", "in r²SCAN": {"form": "The guest lies off the sites, 1.29 Å from the nearest.", "guest's nearest atoms' distances, Å": {"N": [1.86, 1.86, 2.06], "Ti": [1.94, 2.24]}, "guest's Bader charge, e": 0.19, "guest's Bader volume, Å³": 9.0, "guest's moment, μB": 0.0, "relaxation volume, Å³": 16.2, "atoms around the guest (x y z from it, Å)": "N 0.37 -0.98 -1.53; N 0.38 1.56 0.93; Ti 0.74 -1.24 1.29; N -1.68 -0.83 0.86; Ti 0.56 1.56 -1.50; Ta -1.84 -0.95 -1.38; Ta -1.83 1.41 0.95; N -1.71 1.29 -1.29; Ta 2.47 -0.77 -1.17; Ta 2.51 1.22 0.80; N 2.71 -0.95 1.01; N 2.64 1.36 -1.38; N 0.41 -3.16 0.89; N 0.43 -0.86 3.18; Ti 0.51 -3.07 -1.28; Ta 0.47 1.40 3.11", "strain energy of the fixed cell, eV": 0.2}}}, "run_times": ["r²SCAN relaxation of the perfect supercell, in our DFT code (128 atoms): 82 s on 16 vCPUs (AMD EPYC).", "r²SCAN single points at the full cutoff, on the fine mesh with a search for lower electronic states, and on the coarse mesh, in our DFT code (128 atoms): 733 s on 32 vCPUs (AMD EPYC).", "single points in PBEsol, RPBE, optB86b-vdW, in our DFT code (128 atoms): 118 s on 8 vCPUs (AMD EPYC).", "relaxations of a reference crystal or molecule in each functional, in our DFT code, 10 runs (1 to 8 atoms): 5 to 110 s each on 8 vCPUs (AMD EPYC).", "a search for single sites' forms with the learned potential PET-OMat-S 1.0, which only proposes structures, 3 runs (128 atoms): 79 to 165 s each on 4 vCPUs (AMD EPYC).", "r²SCAN relaxations of one site, in our DFT code, 3 runs (128 atoms): 412 to 1,066 s each on 8 vCPUs (AMD EPYC 9755).", "r²SCAN single points at the full cutoff, on the fine mesh with a search for lower electronic states, and on the coarse mesh, in our DFT code, 6 runs (128 to 129 atoms): 36 to 59 s each on one H100.", "single points in PBEsol, RPBE, optB86b-vdW, in our DFT code, 4 runs (128 to 129 atoms): 15 to 31 s each on one H100.", "a search for forms and paths with the learned potential PET-OMat-S 1.0, which only proposes structures (129 atoms): 955 s on 8 vCPUs (AMD EPYC).", "a stretch of the search for the lowest path, which is many r²SCAN relaxations and elastic bands, in our DFT code (129 atoms): 205 s on one H100."]}